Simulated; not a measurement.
{"formula": "La5AuGa4Al15", "space_group": "I4mm", "property": "orbital make-up of the electronic states", "method": {"name": "r²SCAN, with Löwdin's projections of the states", "program": "our DFT code", "known_error": "In our tests on 61 crystals, our DFT code and VASP agreed within 0.05 eV on a centre and 1 point on a share nine times in ten, but another choice of orbitals often changes a share by 10 to 60% of itself, and typically moves a centre by 0.1 eV, or by 0.3 for an early metal's d and 0.7 for a metal's p."}, "notes": ["Our DFT code projects the states on free atoms' orbitals, made orthogonal by Löwdin's method, and our own script averages over energy, so counts and shares are approximate.", "A shell's centre is the mean energy of the middle 80% of its filled states, over all its element's atoms, and its marks are the means around their 10% and 90% points. Its count includes its share of the bonds, so a formally empty shell has one too.", "Energies are from the Fermi level, and states are counted down to −12 eV, or −17 for La 5d, Ga 4s, Ga 4p and Al 3p. A shell may have gaps between its marks, so its centre is a mean and needn't be a level. Weight in a distant band can pull a mark far out, and the centre too.", "Densities of states are of both spins, and are converged to about 5%, except beside narrow peaks and in dips. Those at the Fermi level are averaged over about 0.1 eV, so beside a steep edge they take in its tail.", "The rest of the states lies in shells that aren't named, such as most elements' outer s, or in no orbital, as between the atoms. Most metals' empty p shells aren't projected on, so their neighbours' counts and shares take in part of that weight.", "The d shell of La is wide enough to take in part of the neighbours' states, so its weight in the filled states and at the Fermi level can be too high.", "The f shell of La is empty in the free atom, so its count is mixed in from other states, and its weight in the filled states and at the Fermi level depends much on the projection.", "These states are calculated without spin–orbit coupling, which would split Au 5d."], "structure": {"cell": {"a": 4.325, "c": 55.41}, "sites": [["La", "2a", 0, 0, 0], ["La", "2a", 0, 0, 0.1988], ["La", "2a", 0, 0, 0.3994], ["La", "2a", 0, 0, 0.6007], ["La", "2a", 0, 0, 0.7991], ["Au", "2a", 0, 0, 0.0755], ["Ga", "2a", 0, 0, 0.2764], ["Ga", "2a", 0, 0, 0.477], ["Ga", "2a", 0, 0, 0.6762], ["Ga", "2a", 0, 0, 0.877], ["Al", "2a", 0, 0, 0.1209], ["Al", "2a", 0, 0, 0.3224], ["Al", "2a", 0, 0, 0.5222], ["Al", "2a", 0, 0, 0.7219], ["Al", "2a", 0, 0, 0.9227], ["Al", "4b", 0, 0.5, 0.0503], ["Al", "4b", 0, 0.5, 0.1493], ["Al", "4b", 0, 0.5, 0.2492], ["Al", "4b", 0, 0.5, 0.3499], ["Al", "4b", 0, 0.5, 0.4502]], "relaxed_in": "r²SCAN", "starting_structure": "a guess, made by putting other elements into another crystal's structure, and relaxing or resizing it with learned potentials"}, "values": {"filled_shells": {"La 5d": {"electrons_per_atom": 2.2, "centre_eV": -2.48, "lower_mark_eV": -6.7, "upper_mark_eV": -0.3}, "La 4f": {"electrons_per_atom": 0.2, "centre_eV": -1.45, "lower_mark_eV": -4.7, "upper_mark_eV": -0.1}, "Au 5d": {"electrons_per_atom": 9.5, "centre_eV": -5.92, "lower_mark_eV": -6.8, "upper_mark_eV": -4.6}, "Ga 4s": {"electrons_per_atom": 1.0, "centre_eV": -7.2, "lower_mark_eV": -9.5, "upper_mark_eV": -2.5}, "Ga 4p": {"electrons_per_atom": 2.3, "centre_eV": -3.31, "lower_mark_eV": -6.8, "upper_mark_eV": -1.0}, "Al 3p": {"electrons_per_atom": 2.1, "centre_eV": -3.56, "lower_mark_eV": -7.8, "upper_mark_eV": -1.0}}, "states_at_the_fermi_level_per_eV_per_atom": 0.54, "mean_states_per_eV_per_atom_in_ranges_from_the_fermi_level": {"−1.5 to 0 eV": 0.33, "−0.3 to 0 eV": 0.45, "0 to 0.3 eV": 0.38, "0 to 1.5 eV": 0.57}, "shares_at_the_fermi_level_percent": {"La 5d": 34, "Al 3p": 27, "Ga 4p": 9, "La 4f": 7, "Ga 4s": 6, "the rest": 17}, "states_at_the_fermi_level_per_eV_per_atom_of_its_element": {"La 5d": 0.92, "La 4f": 0.18, "Au 5d": 0.058, "Ga 4s": 0.2, "Ga 4p": 0.3, "Al 3p": 0.24}}, "ground_state": {"method": "r²SCAN", "program": "our DFT code", "energy_above_hull_meV_per_atom": 2, "magnetic_order": "none"}, "notes_on_the_results": {"notes": ["Within 1.5 eV of the Fermi level the density of states, per eV and atom and averaged over about 0.1 eV, is highest (0.86) at the upper end of that range. Within 1.5 eV of the Fermi level it is lowest (0.23) at −0.75 eV."]}, "run_times": {"this_property": ["Our DFT code, r²SCAN single point with density of states (25 atoms, 8×8×8 k-mesh, 15×15×15 k-mesh for the density of states): 4.7 min on 16 vCPUs (AMD EPYC)."]}}